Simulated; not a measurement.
{"series": "Ordered monolayers: R = dodecyl; bare α-Al₂O₃(0001); 5.11 molecules per nm²", "what_changes": "the head", "about": "These values are gathered from the members' own records, and the series may have further members that aren't given here. A pair of members is compared in the methods that have both. The methods disagree on it if two put it in opposite orders, each by more than any stated margin, and it's otherwise too close to tell if one is within that margin. Signs are counted likewise. A percentage is null where the mean size is within the margin. Agreement between methods doesn't show that they're right.", "quantities": [{"quantity": "the energy of the equation, per molecule, in eV", "methods_and_checks": ["Plane-wave PAW DFT in VASP 6.6.1, at 0 K with no vibrations. rev-vdW-DF2 relaxed the structures, and r²SCAN+rVV10, optB88-vdW and BEEF-vdW are single points on those. These calculations missed our marks against measured monolayers, as their changes of work function are off by 69 to 87%, mostly too negative, and their energies are unchecked. A second, harder search of 55 random layers found a packing over 0.1 eV lower for 3 of them, by up to 0.3 eV (16%). It moved their changes of work function, which depend strongly on the packing, by about 0.14 eV (12%) on average, and by up to 1.6 eV."], "members": [{"member": "R–COOH → RCOO* + H*", "rev-vdW-DF2": -3.04, "r²SCAN+rVV10": -3.18, "optB88-vdW": -3.6, "BEEF-vdW": -2.53}, {"member": "R–NH₂ → RNH₂*", "rev-vdW-DF2": -2.33, "r²SCAN+rVV10": -2.46, "optB88-vdW": -2.83, "BEEF-vdW": -1.76}, {"member": "R–OH → RO* + H*", "rev-vdW-DF2": -2.52, "r²SCAN+rVV10": -2.63, "optB88-vdW": -3.03, "BEEF-vdW": -2.13}, {"member": "R–PO(OH)₂ → RPO₃H* + H*", "note": "Protons moved as it relaxed. In each cell the molecules have given 2 to the face, where by the equation they give 1. The values are of the relaxed structure. One of the face's Al has moved by 1.9 Å under the layer, and the values include that change of the face.", "rev-vdW-DF2": -4.26, "r²SCAN+rVV10": -4.62, "optB88-vdW": -4.87, "BEEF-vdW": -3.35}, {"member": "R–SH → RS* + H*", "rev-vdW-DF2": -2.32, "r²SCAN+rVV10": -2.41, "optB88-vdW": -2.81, "BEEF-vdW": -1.78}, {"member": "R–SO₃H → RSO₃* + H*", "rev-vdW-DF2": -3.26, "r²SCAN+rVV10": -3.52, "optB88-vdW": -3.88, "BEEF-vdW": -2.49}], "agreement": {"margin": 0.1, "all methods": {"on_each_member's_sign": {"agree": 6, "disagree": 0}, "on_each_pair's_order": {"agree": 13, "disagree": 0, "too_close_to_tell": 2}}, "r²SCAN+rVV10 against rev-vdW-DF2": {"on_each_member's_sign": {"agree": 6, "disagree": 0}, "on_each_pair's_order": {"agree": 14, "disagree": 0, "too_close_to_tell": 1}, "mean_difference": -0.182, "mean_absolute_difference_as_percent_of_the_mean_size": 6.1, "mean_absolute_difference_in_changes_between_members_as_percent_of_their_mean_size": 13.9}, "optB88-vdW against rev-vdW-DF2": {"on_each_member's_sign": {"agree": 6, "disagree": 0}, "on_each_pair's_order": {"agree": 14, "disagree": 0, "too_close_to_tell": 1}, "mean_difference": -0.548, "mean_absolute_difference_as_percent_of_the_mean_size": 18.6, "mean_absolute_difference_in_changes_between_members_as_percent_of_their_mean_size": 7.9}, "BEEF-vdW against rev-vdW-DF2": {"on_each_member's_sign": {"agree": 6, "disagree": 0}, "on_each_pair's_order": {"agree": 13, "disagree": 0, "too_close_to_tell": 2}, "mean_difference": 0.615, "mean_absolute_difference_as_percent_of_the_mean_size": 20.8, "mean_absolute_difference_in_changes_between_members_as_percent_of_their_mean_size": 26.2}}}, {"quantity": "the change of work function, in eV", "methods_and_checks": ["Plane-wave PAW DFT in VASP 6.6.1, at 0 K with no vibrations. rev-vdW-DF2 relaxed the structures, and r²SCAN+rVV10, optB88-vdW and BEEF-vdW are single points on those. These calculations missed our marks against measured monolayers, as their changes of work function are off by 69 to 87%, mostly too negative, and their energies are unchecked. A second, harder search of 55 random layers found a packing over 0.1 eV lower for 3 of them, by up to 0.3 eV (16%). It moved their changes of work function, which depend strongly on the packing, by about 0.14 eV (12%) on average, and by up to 1.6 eV."], "members": [{"member": "R–COOH → RCOO* + H*", "rev-vdW-DF2": -0.49, "r²SCAN+rVV10": -0.41, "optB88-vdW": -0.48, "BEEF-vdW": -0.37}, {"member": "R–NH₂ → RNH₂*", "rev-vdW-DF2": -3.68, "r²SCAN+rVV10": -3.73, "optB88-vdW": -3.71, "BEEF-vdW": -3.71}, {"member": "R–OH → RO* + H*", "rev-vdW-DF2": 1.28, "r²SCAN+rVV10": 1.43, "optB88-vdW": 1.3, "BEEF-vdW": 1.42}, {"member": "R–PO(OH)₂ → RPO₃H* + H*", "note": "Protons moved as it relaxed. In each cell the molecules have given 2 to the face, where by the equation they give 1. The values are of the relaxed structure. One of the face's Al has moved by 1.9 Å under the layer, and the values include that change of the face.", "rev-vdW-DF2": -0.2, "r²SCAN+rVV10": -0.06, "optB88-vdW": -0.18, "BEEF-vdW": -0.06}, {"member": "R–SH → RS* + H*", "rev-vdW-DF2": 0.63, "r²SCAN+rVV10": 0.78, "optB88-vdW": 0.66, "BEEF-vdW": 0.77}, {"member": "R–SO₃H → RSO₃* + H*", "rev-vdW-DF2": -2.04, "r²SCAN+rVV10": -2.0, "optB88-vdW": -2.05, "BEEF-vdW": -1.96}], "agreement": {"margin": 0.3, "all methods": {"on_each_member's_sign": {"agree": 5, "disagree": 0, "too_close_to_tell": 1}, "on_each_pair's_order": {"agree": 14, "disagree": 0, "too_close_to_tell": 1}}, "r²SCAN+rVV10 against rev-vdW-DF2": {"on_each_member's_sign": {"agree": 5, "disagree": 0, "too_close_to_tell": 1}, "on_each_pair's_order": {"agree": 14, "disagree": 0, "too_close_to_tell": 1}, "mean_difference": 0.085, "mean_absolute_difference_as_percent_of_the_mean_size": 7.3, "mean_absolute_difference_in_changes_between_members_as_percent_of_their_mean_size": 4.2}, "optB88-vdW against rev-vdW-DF2": {"on_each_member's_sign": {"agree": 5, "disagree": 0, "too_close_to_tell": 1}, "on_each_pair's_order": {"agree": 14, "disagree": 0, "too_close_to_tell": 1}, "mean_difference": 0.00667, "mean_absolute_difference_as_percent_of_the_mean_size": 1.4, "mean_absolute_difference_in_changes_between_members_as_percent_of_their_mean_size": 1.2}, "BEEF-vdW against rev-vdW-DF2": {"on_each_member's_sign": {"agree": 5, "disagree": 0, "too_close_to_tell": 1}, "on_each_pair's_order": {"agree": 14, "disagree": 0, "too_close_to_tell": 1}, "mean_difference": 0.0983, "mean_absolute_difference_as_percent_of_the_mean_size": 7.8, "mean_absolute_difference_in_changes_between_members_as_percent_of_their_mean_size": 3.2}}}]}